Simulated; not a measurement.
{"subject": "a clean grain boundary", "material": "CoSi2 (fluorite)", "boundary": "Σ27 (115)[1-10] symmetric tilt boundary", "method": "Plane-wave PAW DFT in our DFT code, at 0 K, without vibrations or spin–orbit coupling. The cell is a periodic bicrystal of 72 atoms, with two equivalent boundaries about 13 Å apart. r²SCAN relaxed its atoms (to 0.01 eV/Å, from a shaken start in place of the program's test for saddles) and its third vector, with the other two held at r²SCAN's bulk lattice. The boundary's energy is the bicrystal's excess over the perfect crystal, on the same k-points in the plane. The work of separation is the energy to part one boundary into two faces in the same repeat, so it has no plastic work and no larger reconstruction. The faces are as the cut leaves them, and may keep part of the boundary. r²SCAN relaxed the faces on a coarser mesh, and their energy is on the bicrystal's. The values in PBEsol and RPBE are single points on r²SCAN's structures, scaled evenly to each method's own bulk volume. The bicrystal's mesh has 96 k-points, a Gaussian smearing of 0.15 eV is extrapolated to none, and the smooth cutoff's middle is 510 eV in r²SCAN, 450 eV in PBEsol and 450 eV in RPBE. The search for lower electronic states was on for these energies.", "search": "Potentials only proposed the structures. 881 trials, many with annealing, varied the grains' slide and the boundary's number of atoms, in repeats of up to 2 coincidence cells, at the crystal's own composition. Most ran on the learned potential NEP89, and the learned potential PET-MAD ranked the best. The first two searches, which were independent, ended on the same energy. r²SCAN relaxed 6 candidates, and this is the lowest that ended soundly, or the simplest within 0.003 J/m² plus 0.7% of it. The cut is the weakest that the potential found among 63 flat and wavy ones, with the two weakest compared in r²SCAN.", "lab_check": "Our energies of conducting compounds' boundaries have no lab check, as we found no usable measurement.", "our_tests": "These are of samples from all our crystals. Of 62 boundaries searched again, about three times as long and from other seeds, 4 fell by 3 to 5% in energy and no other by over 1%. In 30, grains 1.7 times as thick changed the energy by 1.3% on average (at most 6.5%), and the excess volume by 0.03 Å (10% of its mean). Relaxing 13 again, with no symmetry and the program's own tolerances and test for saddles, left 12 within 0.5%, while one grain of the other transformed. On six, VASP's r²SCAN was within 3% of our DFT code's in the work of separation, and in the energy within 4%, or 0.003 J/m² for a twin of 0.02.", "doubts": ["Its work of separation is an upper bound, as a larger repeat or a further search may find a weaker cut.", "Some of these results are doubtful; see the notes after them."], "geometry": {"relation": "The upper grain is the lower one turned by 180° about the boundary's normal.", "disorientation_deg": 31.6, "lower_grain's_directions": {"x": "[1-10]", "y": "[55-2]"}, "r²SCAN_lattice_constants_A": [5.316, 5.316, 5.316], "in_series": ["symmetric tilt about [1-10], at 31.6° (the tilt angle, which is 0° on (001))"]}, "boundary_energy_J_m2": {"r²SCAN": 1.017, "PBEsol": 0.977, "RPBE": 0.837}, "work_of_separation_J_m2": {"r²SCAN": 3.81, "PBEsol": 4.02, "RPBE": 3.08}, "agreement": "The methods agree on the sign of the boundary's energy, and span 18% of r²SCAN's value. The methods agree on the sign of the work of separation, and span 25% of r²SCAN's value.", "r²SCAN_form": {"about": "A bond joins unlike atoms within 2.88 Å, so any between like atoms go uncounted. An atom is disturbed if its nearest shells, of twelve or more atoms, lie, as a root mean square, over a tenth of the shortest bond from their places in either grain. A hole's radius is the distance from its middle to the nearest nucleus. Counts are for one boundary.", "excess_volume_A3_per_A2": 0.32, "repeat_in_coincidence_cells": 1, "repeat's_area_A2": 36.7, "the_boundary's_plane_is": "a mirror", "disturbed_atoms_per_nm2": 40.9, "net_bonds_missing_per_nm2": 5.4, "bonds_cut_in_separation_per_nm2": 21.8, "shortest_distances_A": {"bicrystal": {"Co–Co": 2.47, "Co–Si": 2.2, "Si–Si": 2.3}, "bulk": {"Co–Co": 3.76, "Co–Si": 2.3, "Si–Si": 2.66}}, "roomiest_hole's_radius_A": {"bicrystal": 2.33, "bulk": 2.3}}, "r²SCAN_sites": {"about": "The 12 most disturbed of the boundary's unlike sites, and then the bulk's.", "columns": ["element", "height_over_the_boundary_A", "in_each_repeat", "bonds", "shortest_bond_A", "mean_bond_A", "voronoi_volume_A3", "bader_charge_e"], "rows": [["Si", 0.0, 1, 4, 2.25, 2.25, 15.5, 0.36], ["Si", 0.0, 1, 4, 2.37, 2.44, 15.2, 0.26], ["Co", 0.0, 1, 8, 2.33, 2.35, 11.7, -0.8], ["Co", 1.23, 2, 7, 2.23, 2.33, 11.7, -0.79], ["Si", 1.15, 2, 3, 2.2, 2.24, 13.2, 0.43], ["Co", 2.14, 2, 8, 2.2, 2.32, 11.0, -1.08], ["Si", 1.36, 2, 4, 2.26, 2.35, 13.8, 0.49], ["Si", 2.5, 2, 4, 2.29, 2.32, 13.4, 0.55], ["Si", 1.77, 2, 4, 2.36, 2.38, 15.4, 0.45], ["Si", 3.15, 2, 4, 2.23, 2.26, 13.3, 0.68], ["Si", 3.52, 2, 4, 2.25, 2.31, 13.2, 0.57], ["Co", 4.36, 2, 8, 2.26, 2.29, 10.3, -1.26], ["Co", "bulk", null, 8, 2.3, 2.3, 10.6, -1.16], ["Si", "bulk", null, 4, 2.3, 2.3, 13.5, 0.58]]}, "r²SCAN_other_forms": [{"repeat_in_coincidence_cells": 2, "boundary_energy_J_m2": 1.09, "excess_volume_A3_per_A2": 0.04}, {"repeat_in_coincidence_cells": 2, "boundary_energy_J_m2": 1.098, "excess_volume_A3_per_A2": 0.05}], "r²SCAN_structure": {"about": "The relaxed bicrystal, in Cartesian Å. One boundary lies at z = 12.60, and the other at about 0.", "cell": [[3.759, 0.0, 0.0], [1.879, 9.765, 0.0], [0.0, 0.0, 25.194]], "atoms": ["Si 4.70 8.81 0.00", "Si 2.82 6.62 0.00", "Co 0.94 2.65 0.00", "Si 0.94 0.61 1.15", "Co 4.70 6.62 1.23", "Si 2.82 2.41 1.36", "Si 0.94 4.26 1.77", "Co 2.82 0.05 2.14", "Si 2.82 6.03 2.50", "Co 2.82 3.83 3.12", "Si 4.70 7.77 3.15", "Si 2.82 9.54 3.52", "Si 2.82 1.63 3.91", "Co 2.82 7.40 4.36", "Si 0.94 3.46 4.43", "Si 2.82 5.22 5.01", "Co 0.94 1.27 5.21", "Si 4.70 7.05 5.62", "Si 2.82 8.88 6.11", "Co 0.94 4.88 6.30", "Si 2.82 0.89 6.49", "Si 0.94 2.72 6.98", "Co 4.70 8.50 7.39", "Si 2.82 4.55 7.59", "Si 4.70 6.31 8.17", "Co 2.82 2.36 8.24", "Si 2.82 8.14 8.69", "Si 2.82 0.22 9.08", "Si 0.94 2.00 9.45", "Co 2.82 5.94 9.47", "Si 2.82 3.74 10.10", "Co 2.82 9.71 10.46", "Si 4.70 5.50 10.83", "Si 2.82 7.35 11.24", "Co 0.94 3.15 11.36", "Si 4.70 9.16 11.45", "Si 0.94 0.96 12.60", "Si 2.82 3.14 12.60", "Co 4.70 7.12 12.60", "Si 4.70 9.16 13.75", "Co 0.94 3.15 13.83", "Si 2.82 7.35 13.96", "Si 4.70 5.50 14.37", "Co 2.82 9.71 14.74", "Si 2.82 3.74 15.09", "Co 2.82 5.94 15.72", "Si 0.94 2.00 15.75", "Si 2.82 0.22 16.12", "Si 2.82 8.14 16.51", "Co 2.82 2.36 16.96", "Si 4.70 6.31 17.03", "Si 2.82 4.55 17.61", "Co 4.70 8.50 17.80", "Si 0.94 2.72 18.21", "Si 2.82 0.89 18.70", "Co 0.94 4.88 18.90", "Si 2.82 8.88 19.09", "Si 4.70 7.05 19.58", "Co 0.94 1.27 19.99", "Si 2.82 5.22 20.19", "Si 0.94 3.46 20.77", "Co 2.82 7.40 20.83", "Si 2.82 1.63 21.28", "Si 2.82 9.54 21.67", "Si 4.70 7.77 22.05", "Co 2.82 3.83 22.07", "Si 2.82 6.03 22.70", "Co 2.82 0.05 23.05", "Si 0.94 4.26 23.43", "Si 2.82 2.41 23.83", "Co 4.70 6.62 23.96", "Si 0.94 0.61 24.04"]}, "notes_on_the_results": {"doubts": ["So one of another composition may be lower.", "In r²SCAN the cleaved cell is spin-polarised."]}, "run_times": ["search for the boundary's low forms, on the learned potential NEP89 (in LAMMPS) and the learned potential PET-MAD, 2 runs: 524 to 797 s each on 16 vCPUs (AMD EPYC).", "r²SCAN relaxation of the bulk, in our DFT code (3 atoms): 19 s on 16 vCPUs (AMD EPYC).", "r²SCAN relaxation of one form of the boundary, with single points of it and of the perfect crystal, in our DFT code, 3 runs (72 atoms): 146 to 193 s each on 16 vCPUs (AMD EPYC).", "r²SCAN relaxation of one form of the boundary, with single points of it and of the perfect crystal, in our DFT code, 3 runs (144 to 150 atoms): 359 to 434 s each on 32 vCPUs (AMD EPYC).", "r²SCAN single points of the bicrystal and the perfect crystal, in our DFT code (72 atoms): 496 s on 16 vCPUs (AMD EPYC).", "search for the weakest cut, on the learned potential PET-MAD (72 atoms): 69 s on 16 vCPUs (AMD EPYC).", "r²SCAN relaxation and single point of the cleaved cell, in our DFT code, 2 runs (72 atoms): 1,041 to 3,992 s each on 16 vCPUs (AMD EPYC).", "PBEsol relaxation of the bulk, in our DFT code (3 atoms): 15 s on 16 vCPUs (AMD EPYC).", "PBEsol single points of the bicrystal and the perfect crystal, in our DFT code (72 atoms): 371 s on 16 vCPUs (AMD EPYC).", "PBEsol single point of the cleaved cell, in our DFT code (72 atoms): 267 s on 16 vCPUs (AMD EPYC).", "RPBE relaxation of the bulk, in our DFT code (3 atoms): 15 s on 16 vCPUs (AMD EPYC).", "RPBE single points of the bicrystal and the perfect crystal, in our DFT code (72 atoms): 223 s on 16 vCPUs (AMD EPYC).", "RPBE single point of the cleaved cell, in our DFT code (72 atoms): 392 s on 16 vCPUs (AMD EPYC).", "r²SCAN single points of the bicrystal and the perfect crystal, in our DFT code, 2 runs (150 atoms): 856 to 937 s each on 32 vCPUs (AMD EPYC)."]}